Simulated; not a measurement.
{"material": "P6₃/mmc C(0001) on P-3m1 CaMg₂N₂(10-11)", "family": "metals on semiconductors and insulators", "design": {"substrate": "CaMg2N2", "film": "C P6_3/mmc", "fit": 1}, "method": "One abrupt interface between two stoichiometric slabs in vacuum, at 0 K, with the film strained to the substrate. Indices are on the axes of each space group's standard setting. Each crystal was relaxed beforehand in r²SCAN+rVV10 in VASP. The learned potential PET-MAD ranked its faces and endings, and with D3 chose the arrangement, and but for magnetic metals and some other magnets set the film's thinning and inner displacements and each slab's far face, which DFT holds as they are. r²SCAN+rVV10 in our DFT code (PAW, 480 eV, dipole correction) relaxed up to 6 Å on each side of the interface, and the same atoms of each slab alone, for up to three pairs of endings. The values are those of the pair with the highest work of separation less the cost of its two cuts, which is the potential's less what the bare slabs gain in DFT. Band edges are those of the unstrained bulk crystals in HSE06, plus any spin–orbit shift from r²SCAN in VASP, lined up by the atoms' potentials in each slab's middle, and followed to the interface along any field there.", "check_against_measurements": {"summary": "The barriers were compared with published measurements on 249 pairs, whatever face was measured and with a pair's two barriers related by its measured gap, and were 0.45 eV off for electrons and 0.53 for holes (root mean square), with the largest misses on wide gaps. Their differences between two substrates under one metal beat predicting none, though for electrons only narrowly without the gaps of over 5 eV, but those between two metals on one substrate didn't: they were 0.44 eV off against 0.38, though 70% of those measured at 0.2 eV or more had the right sign. The works were compared with those of 62 pairs, mostly from liquid drops on ceramics or glass and then raised by 28% (the median by which the solid metals' calculated surface energies exceed their liquids' measured surface tensions), and were 0.76 J/m² too high on average, most of all on nitrides, SiC and diamond, and their differences were worse than predicting none (1.04 against 0.54 J/m²). The dipole is unchecked. Where two metals' barriers were calculated to differ by 0.65 eV or more, the measured difference was typically a third of that, so a ranking of metals is the calculation's, and may not hold in real contacts. The 25 electron barriers that were calculated at 0.6 eV or less, with 1.5 eV or more for holes, were 0.5 eV too low on average. About a fifth of the library was added after this comparison: most of its magnets, ordered alloys and semimetals, every crystal of over 24 atoms, and those with Pr, Nd or a noble gas. Eleven electron barriers with those metals, seven of them Cr's, were then 0.77 eV off, or 0.43 without Cr on BN, which was 2.2 eV too low. Three more were stopped unfinished.", "properties": {"electron barrier": {"bar": "missed, with an error in a change of substrate of 0.63 eV, against a bar of 0.40 and 1.31 for predicting no change", "least_change_taken_as_resolved": "0.65 eV"}, "hole barrier": {"bar": "missed, with an error in a change of substrate of 0.80 eV, against a bar of 0.40 and 1.71 for predicting no change", "least_change_taken_as_resolved": "0.8 eV"}}, "failed": {"a barrier's change between two metals on one substrate": "an error of 0.44 eV, against a bar of 0.40 and 0.38 for predicting no change", "work of separation": "an error in a change of 1.04 J/m², against a bar of 0.45 and 0.54 for predicting no change"}}, "known_limit": "Against measurements of liquid metals on crystals with a gap, this method's works of separation did worse than predicting no change. They are those of ideal, clean faces, and can be many times the measured ones, above all on diamond, SiC and nitrides.", "warnings": ["Nothing tests how far the two crystals would react in time, or whether this interface could be grown. Other faces, endings or oxygen contents can give very different values."], "caution": "Some of these results are doubtful; see the notes after them.", "substrate": {"formula": "CaMg2N2", "space_group": "P-3m1", "lattice_lengths_A": [3.523, 3.523, 6.041], "face": "(10-11)", "cells_in_the_ending": 1, "outer_planes_before_relaxing": "Mg, CaN at 0.7 Å, N at 1.0 Å, Mg at 1.7 Å", "on_the_relaxed_bare_face": "each element's outermost atom lies at a depth of 0.0 Å for Mg, 0.5 Å for N and 0.6 Å for Ca", "hse06_gap_eV": 3.31, "r2scan_rvv10_gap_without_spin_orbit_coupling_eV": 2.78, "spin_orbit_coupling_included": false, "bare_ionisation_energy_eV": 3.79, "bare_electron_affinity_eV": 0.49}, "film": {"formula": "C", "space_group": "P6_3/mmc", "lattice_lengths_A": [2.456, 2.456, 6.64], "face": "(0001)", "cells_in_the_ending": 1, "outer_planes_before_relaxing": "C₂, C₂ at 3.3 Å", "note": "The lattice lengths are the unstrained crystal's, and the bare levels the strained film's.", "bare_work_function_eV": 4.2}, "fit": "14 cells of C(0001) on 3 of CaMg₂N₂(10-11), with [10-10] along [1-10-1], in 71.5 Å² and 217 atoms; the film is strained by +1.0% and −3.1% in the plane and +0.0% along its normal", "values": {"electron_barrier_eV": 2.81, "hole_barrier_eV": 0.49, "work_of_separation_J_per_m2": 0.37, "shortest_distance_across_A": 2.82, "interface_dipole_eV": 0.9}, "standard_errors": {"electron_barrier_eV": 0.2, "hole_barrier_eV": 0.2, "interface_dipole_eV": 0.2}, "definitions": {"electron_barrier_eV": "The substrate's conduction edge less the Fermi level.", "hole_barrier_eV": "The Fermi level less the substrate's valence edge.", "work_of_separation_J_per_m2": "The energy to part the interface into two relaxed slabs, with the film still strained.", "shortest_distance_across_A": "The shortest distance between an atom of the substrate and one of the film.", "interface_dipole_eV": "How far joining raises the film's levels against the substrate's, from where a common vacuum level puts them.", "standard_errors": "Rough allowances for tied endings, a field in a slab, charge in r²SCAN's bands or a semimetal's gap on the k-mesh. They aren't statistical, and leave out the method's own error."}, "search": ["the learned potential PET-MAD, with D3's dispersion, relaxed 32 placings, and has a work of separation of 0.32 J/m² for this one", "CaMg₂N₂ ends, before relaxing and in one cell of its face, in Mg, CaN at 0.7 Å, N at 1.0 Å, Mg at 1.7 Å", "C ends, before relaxing and in one cell of its face, in C₂, C₂ at 3.3 Å"], "other_endings": [], "bonding": "shortest distance across 2.82 Å (C–Mg, the film's atom first); contacts within 1.17 times their covalent radii and 0.7 Å of both atoms' shortest: none", "structure": {"cell_A": [[-5.285, -6.768, 0.0], [5.285, -6.768, 0.0], [0.0, 0.0, 44.8]], "symbols": "Mg N Ca N Mg Mg N Ca N Mg Mg N Ca N Mg Mg N Ca N Mg Mg N Ca N Mg Mg N Ca N Mg Mg N Ca N Mg Mg N Ca N Mg Mg N Ca N Mg Mg N Ca N Mg Mg N Ca N Mg Mg N Ca N Mg Mg N Ca N Mg Mg N Ca N Mg Mg N Ca N Mg Mg N Ca N Mg Mg N Ca N Mg Mg N Ca N Mg Mg N Ca N Mg Mg N Ca N Mg Mg N Ca N Mg C C C C C C C C C C C C C C C C C C C C C C C C C C C C C C C C C C C C C C C C C C C C C C C C C C C C C C C C C C C C C C C C C C C C C C C C C C C C C C C C C C C C C C C C C C C C C C C C C C C C C C C C C C C C C C C C", "substrate_atoms": 105, "positions_from_the_learned_potential_A": [[-1.77, -4.42, 7.0], [-0.0, -3.47, 7.54], [3.53, -8.19, 7.64], [-1.76, -6.39, 7.98], [-0.0, -5.45, 8.63], [-0.0, -2.97, 9.59], [3.52, -8.79, 10.25], [-0.0, -0.13, 10.46], [-0.0, -4.98, 10.67], [-1.76, -4.02, 11.29], [3.52, -8.36, 12.33], [0.0, -0.64, 12.99], [0.0, -5.5, 13.17], [-1.76, -3.6, 13.35], [0.0, -2.64, 14.01], [-0.0, -0.22, 15.06], [0.0, -6.03, 15.71], [-1.76, -4.13, 15.89], [-0.0, -2.22, 16.07], [3.52, -8.04, 16.73], [-0.0, -5.61, 17.78], [-1.76, -4.65, 18.44], [0.0, -2.75, 18.62], [3.52, -7.62, 18.8], [-1.76, -6.66, 19.45], [-1.76, -4.23, 20.51], [0.0, -3.26, 21.11], [3.52, -8.12, 21.34], [-1.76, -6.23, 21.52], [0.0, -5.29, 22.2], [0.0, -2.83, 23.16], [3.53, -8.62, 23.81], [-1.77, -6.84, 24.15], [0.0, -4.76, 24.21], [-1.75, -3.81, 24.84], [1.76, -4.42, 7.0], [-1.76, -10.24, 7.54], [-3.52, -8.19, 7.64], [1.76, -6.39, 7.98], [3.52, -5.45, 8.63], [-1.76, -9.74, 9.59], [-3.52, -8.79, 10.25], [-1.76, -6.9, 10.46], [3.52, -4.98, 10.67], [1.76, -4.02, 11.29], [-3.52, -8.36, 12.33], [-1.76, -7.4, 12.99], [3.52, -5.5, 13.17], [1.76, -3.6, 13.35], [-1.76, -9.41, 14.01], [-1.76, -6.98, 15.06], [3.52, -6.03, 15.71], [1.76, -4.13, 15.89], [-1.76, -8.99, 16.07], [-3.52, -8.04, 16.73], [3.52, -5.61, 17.78], [1.76, -4.65, 18.44], [-1.76, -9.52, 18.62], [-3.52, -7.62, 18.8], [1.76, -6.66, 19.45], [1.76, -4.23, 20.51], [-1.76, -10.03, 21.11], [-3.52, -8.12, 21.34], [1.76, -6.23, 21.51], [3.52, -5.29, 22.2], [-1.76, -9.59, 23.16], [-3.52, -8.62, 23.79], [1.76, -6.85, 24.19], [3.53, -4.77, 24.22], [1.77, -3.81, 24.83], [-0.0, -11.19, 7.0], [1.76, -10.24, 7.54], [0.0, -8.19, 7.64], [-0.0, -13.15, 7.98], [-3.53, -5.45, 8.63], [1.76, -9.74, 9.59], [0.0, -8.79, 10.25], [1.76, -6.9, 10.46], [-3.52, -4.98, 10.67], [-0.0, -10.79, 11.29], [0.0, -8.36, 12.33], [1.76, -7.4, 12.99], [-3.52, -5.5, 13.17], [0.0, -10.37, 13.35], [1.76, -9.41, 14.01], [1.76, -6.98, 15.06], [-3.52, -6.03, 15.71], [0.0, -10.89, 15.89], [1.76, -8.99, 16.07], [0.0, -8.04, 16.73], [-3.52, -5.61, 17.78], [0.0, -11.42, 18.44], [1.76, -9.52, 18.62], [-0.0, -7.62, 18.8], [0.0, -13.43, 19.45], [-0.0, -11.0, 20.51], [1.76, -10.03, 21.11], [0.0, -8.12, 21.35], [-0.0, -12.99, 21.52], [-3.53, -5.29, 22.2], [1.77, -9.59, 23.17], [0.01, -8.62, 23.8], [-0.01, -0.09, 24.16], [-3.51, -4.77, 24.22], [0.0, -10.59, 24.82], [-0.58, -3.01, 37.8], [-0.08, -4.31, 37.8], [-0.55, -2.99, 34.25], [0.84, -3.14, 34.25], [-0.61, -3.06, 30.8], [-0.1, -4.36, 30.8], [-0.62, -3.04, 27.52], [0.76, -3.19, 27.52], [-0.95, -5.43, 37.8], [-0.45, -6.73, 37.8], [-0.92, -5.4, 34.25], [0.46, -5.56, 34.25], [-0.98, -5.48, 30.79], [-0.48, -6.78, 30.78], [-1.0, -5.47, 27.56], [0.38, -5.62, 27.54], [-3.22, -6.4, 37.8], [-2.72, -7.69, 37.8], [-3.19, -6.37, 34.25], [-1.8, -6.53, 34.25], [-3.25, -6.45, 30.79], [-2.75, -7.75, 30.79], [-3.27, -6.43, 27.57], [-1.88, -6.58, 27.55], [-3.6, -8.81, 37.8], [2.19, -3.34, 37.8], [-3.57, -8.79, 34.25], [-2.18, -8.94, 34.25], [-3.63, -8.87, 30.8], [2.16, -3.4, 30.81], [-3.64, -8.84, 27.53], [-2.25, -9.0, 27.52], [1.31, -4.46, 37.8], [1.81, -5.76, 37.8], [1.34, -4.44, 34.25], [2.73, -4.59, 34.25], [1.29, -4.52, 30.81], [1.78, -5.81, 30.79], [1.26, -4.5, 27.53], [2.65, -4.65, 27.51], [0.93, -6.88, 37.8], [1.43, -8.18, 37.8], [0.96, -6.86, 34.25], [2.35, -7.01, 34.25], [0.91, -6.93, 30.78], [1.41, -8.23, 30.79], [0.89, -6.91, 27.48], [2.28, -7.06, 27.46], [-1.33, -7.85, 37.8], [-0.83, -9.14, 37.8], [-1.3, -7.82, 34.25], [0.09, -7.98, 34.25], [-1.36, -7.9, 30.79], [-0.86, -9.2, 30.79], [-1.37, -7.88, 27.52], [0.01, -8.03, 27.48], [-1.71, -10.26, 37.8], [-1.21, -11.56, 37.8], [-1.68, -10.24, 34.25], [-0.29, -10.39, 34.25], [-1.74, -10.32, 30.8], [-1.24, -11.61, 30.79], [-1.76, -10.3, 27.5], [-0.37, -10.45, 27.48], [3.2, -5.91, 37.8], [3.7, -7.21, 37.8], [3.23, -5.89, 34.25], [4.62, -6.04, 34.25], [3.17, -5.96, 30.78], [3.67, -7.26, 30.78], [3.15, -5.94, 27.5], [4.54, -6.1, 27.51], [2.82, -8.33, 37.8], [-1.96, -2.86, 37.8], [2.85, -8.31, 34.25], [-1.05, -1.69, 34.25], [2.79, -8.38, 30.79], [-2.0, -2.91, 30.8], [2.77, -8.36, 27.47], [-1.12, -1.75, 27.5], [-2.84, -3.98, 37.8], [-2.34, -5.28, 37.8], [-2.81, -3.95, 34.25], [-1.42, -4.11, 34.25], [-2.87, -4.03, 30.8], [-2.37, -5.33, 30.8], [-2.89, -4.01, 27.54], [-1.5, -4.17, 27.54], [0.56, -9.3, 37.8], [1.06, -10.59, 37.8], [0.59, -9.27, 34.25], [1.97, -9.43, 34.25], [0.53, -9.35, 30.79], [1.03, -10.65, 30.8], [0.51, -9.33, 27.47], [1.9, -9.48, 27.48], [0.18, -11.71, 37.8], [-4.61, -6.24, 37.8], [0.21, -11.69, 34.25], [-3.69, -5.08, 34.25], [0.15, -11.77, 30.8], [-4.63, -6.3, 30.79], [0.13, -11.75, 27.52], [-3.77, -5.13, 27.57], [-0.2, -0.6, 37.8], [0.3, -1.89, 37.8], [-0.17, -0.57, 34.25], [-4.07, -7.49, 34.25], [-0.23, -0.65, 30.78], [0.27, -1.94, 30.8], [-0.25, -0.63, 27.51], [-4.14, -7.55, 27.55]], "relaxed_positions_A": [[-1.77, -4.42, 7.0], [-0.0, -3.47, 7.54], [3.53, -8.19, 7.64], [-1.76, -6.39, 7.98], [-0.0, -5.45, 8.63], [-0.0, -2.97, 9.59], [3.52, -8.79, 10.25], [-0.0, -0.13, 10.46], [-0.0, -4.98, 10.67], [-1.76, -4.02, 11.29], [3.52, -8.36, 12.33], [0.0, -0.64, 12.99], [0.0, -5.5, 13.17], [-1.76, -3.6, 13.35], [0.0, -2.64, 14.01], [0.0, -0.22, 15.06], [0.0, -6.03, 15.71], [-1.76, -4.13, 15.89], [0.0, -2.22, 16.07], [3.52, -8.04, 16.73], [0.0, -5.61, 17.78], [-1.76, -4.65, 18.44], [0.0, -2.75, 18.62], [3.52, -7.62, 18.8], [-1.76, -6.66, 19.45], [-1.76, -4.23, 20.5], [-0.0, -3.27, 21.11], [3.52, -8.13, 21.32], [-1.76, -6.25, 21.53], [-0.0, -5.3, 22.19], [-0.0, -2.82, 23.15], [3.52, -8.64, 23.8], [-1.76, -6.85, 24.15], [-0.0, -4.79, 24.21], [-1.76, -3.84, 24.77], [1.76, -4.42, 7.0], [-1.76, -10.24, 7.54], [-3.52, -8.19, 7.64], [1.76, -6.39, 7.98], [3.52, -5.45, 8.63], [-1.76, -9.74, 9.59], [-3.52, -8.79, 10.25], [-1.76, -6.9, 10.46], [3.52, -4.98, 10.67], [1.76, -4.02, 11.29], [-3.52, -8.36, 12.33], [-1.76, -7.4, 12.99], [3.52, -5.5, 13.17], [1.76, -3.6, 13.35], [-1.76, -9.41, 14.01], [-1.76, -6.98, 15.06], [3.52, -6.03, 15.71], [1.76, -4.13, 15.89], [-1.76, -8.99, 16.07], [-3.52, -8.04, 16.73], [3.52, -5.61, 17.78], [1.76, -4.65, 18.44], [-1.76, -9.52, 18.62], [-3.52, -7.62, 18.8], [1.76, -6.66, 19.45], [1.76, -4.23, 20.5], [-1.76, -10.04, 21.11], [-3.53, -8.12, 21.32], [1.76, -6.25, 21.53], [3.52, -5.3, 22.2], [-1.76, -9.59, 23.15], [-3.53, -8.64, 23.8], [1.76, -6.85, 24.15], [3.52, -4.79, 24.22], [1.76, -3.84, 24.76], [-0.0, -11.19, 7.0], [1.76, -10.24, 7.54], [0.0, -8.19, 7.64], [-0.0, -13.15, 7.98], [-3.53, -5.45, 8.63], [1.76, -9.74, 9.59], [0.0, -8.79, 10.25], [1.76, -6.9, 10.46], [-3.52, -4.98, 10.67], [-0.0, -10.79, 11.29], [0.0, -8.36, 12.33], [1.76, -7.4, 12.99], [-3.52, -5.5, 13.17], [0.0, -10.37, 13.35], [1.76, -9.41, 14.01], [1.76, -6.98, 15.06], [-3.52, -6.03, 15.71], [0.0, -10.89, 15.89], [1.76, -8.99, 16.07], [0.0, -8.04, 16.73], [-3.52, -5.61, 17.78], [0.0, -11.42, 18.44], [1.76, -9.52, 18.62], [0.0, -7.62, 18.8], [0.0, -13.43, 19.45], [-0.0, -11.0, 20.5], [1.76, -10.04, 21.11], [-0.0, -8.13, 21.32], [-0.0, -13.02, 21.53], [-3.53, -5.3, 22.2], [1.76, -9.59, 23.15], [-0.0, -8.64, 23.8], [-0.0, -0.08, 24.15], [-3.53, -4.79, 24.22], [-0.01, -10.6, 24.77], [-0.68, -3.16, 37.78], [-0.18, -4.45, 37.78], [-0.64, -3.13, 34.24], [0.74, -3.29, 34.24], [-0.6, -3.03, 30.89], [-0.1, -4.33, 30.89], [-0.61, -3.03, 27.58], [0.78, -3.18, 27.58], [-1.05, -5.57, 37.78], [-0.55, -6.87, 37.78], [-1.02, -5.55, 34.24], [0.37, -5.7, 34.24], [-0.98, -5.45, 30.89], [-0.48, -6.75, 30.89], [-0.99, -5.45, 27.58], [0.4, -5.6, 27.58], [-3.32, -6.54, 37.78], [-2.82, -7.84, 37.78], [-3.29, -6.52, 34.24], [-1.9, -6.67, 34.24], [-3.25, -6.42, 30.89], [-2.75, -7.72, 30.89], [-3.26, -6.42, 27.58], [-1.87, -6.57, 27.57], [-3.7, -8.96, 37.78], [2.09, -3.49, 37.78], [-3.66, -8.93, 34.24], [-2.28, -9.09, 34.24], [-3.62, -8.83, 30.89], [2.16, -3.36, 30.89], [-3.63, -8.83, 27.58], [-2.24, -8.98, 27.58], [1.21, -4.61, 37.78], [1.71, -5.9, 37.78], [1.24, -4.58, 34.24], [2.63, -4.74, 34.24], [1.28, -4.48, 30.89], [1.78, -5.78, 30.89], [1.27, -4.48, 27.58], [2.66, -4.64, 27.58], [0.83, -7.02, 37.78], [1.33, -8.32, 37.78], [0.86, -7.0, 34.24], [2.25, -7.15, 34.24], [0.91, -6.9, 30.89], [1.41, -8.2, 30.89], [0.9, -6.9, 27.56], [2.29, -7.05, 27.55], [-1.43, -7.99, 37.78], [-0.93, -9.29, 37.78], [-1.4, -7.97, 34.24], [-0.01, -8.12, 34.24], [-1.36, -7.86, 30.89], [-0.86, -9.16, 30.89], [-1.36, -7.87, 27.56], [0.02, -8.02, 27.56], [-1.81, -10.41, 37.78], [-1.31, -11.71, 37.78], [-1.78, -10.38, 34.24], [-0.39, -10.54, 34.24], [-1.74, -10.28, 30.89], [-1.24, -11.58, 30.89], [-1.75, -10.28, 27.58], [-0.36, -10.43, 27.57], [3.1, -6.06, 37.78], [3.6, -7.35, 37.78], [3.13, -6.03, 34.24], [4.52, -6.19, 34.24], [3.17, -5.93, 30.89], [3.67, -7.23, 30.89], [3.16, -5.93, 27.56], [4.55, -6.08, 27.56], [2.72, -8.47, 37.78], [-2.06, -3.0, 37.78], [2.75, -8.45, 34.24], [-1.14, -1.84, 34.24], [2.79, -8.35, 30.89], [-1.99, -2.88, 30.89], [2.78, -8.35, 27.56], [-1.11, -1.73, 27.57], [-2.94, -4.12, 37.78], [-2.44, -5.42, 37.78], [-2.91, -4.1, 34.24], [-1.52, -4.25, 34.24], [-2.87, -4.0, 30.9], [-2.37, -5.3, 30.89], [-2.88, -4.0, 27.58], [-1.49, -4.15, 27.58], [0.46, -9.44, 37.78], [0.96, -10.74, 37.78], [0.49, -9.42, 34.24], [1.88, -9.57, 34.24], [0.53, -9.31, 30.89], [1.03, -10.61, 30.89], [0.52, -9.31, 27.57], [1.91, -9.47, 27.57], [0.08, -11.86, 37.78], [-4.71, -6.39, 37.78], [0.11, -11.83, 34.24], [-3.79, -5.22, 34.24], [0.15, -11.73, 30.9], [-4.63, -6.26, 30.89], [0.15, -11.73, 27.58], [-3.75, -5.12, 27.59], [-0.3, -0.74, 37.78], [0.2, -2.04, 37.78], [-0.27, -0.72, 34.24], [-4.16, -7.64, 34.24], [-0.23, -0.61, 30.89], [0.27, -1.91, 30.89], [-0.24, -0.61, 27.55], [-4.13, -7.53, 27.57]], "largest_force_eV_per_A": 0.138}, "notes_on_the_results": {"warnings": ["The Fermi level has reached r²SCAN's own valence band, whose carriers hold it back, so the barriers are less sure. The edges are read just behind the relaxed atoms.", "C has few states at its Fermi level, which its faces, strain or doping can therefore move, and it's calculated without spin–orbit coupling. On this k-mesh its slab shows a gap of 0.19 eV, within which that level is unsure, and the standard errors allow half of it."]}, "run_times": ["structure search with the learned potential PET-MAD and D3 (217 atoms): 769 s on 16 vCPUs (Intel Xeon).", "r²SCAN+rVV10 potentials and edges of a bulk crystal in our DFT code (5 atoms): 5 s on 16 vCPUs (AMD EPYC).", "HSE06 band edges of a bulk crystal in our DFT code (5 atoms): 5 s on 16 vCPUs (AMD EPYC).", "r²SCAN+rVV10 relaxation of a slab in our DFT code, 3 runs (105 to 217 atoms): 56 to 1,256 s each on 16 vCPUs (AMD EPYC, Intel Xeon).", "r²SCAN+rVV10 single point of a slab in our DFT code (217 atoms): 579 s on 60 vCPUs (Intel Xeon).", "r²SCAN+rVV10 single point of a slab in our DFT code, 2 runs (105 to 112 atoms): 131 to 263 s each on 16 vCPUs (AMD EPYC, Intel Xeon)."]}